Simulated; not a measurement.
{"material": "amorphous Ge₂₈As₁₈Si₁₁Se₄₃", "family": "chalcogenide glasses", "design": {"Ge": 28, "As": 18, "Sb": 0, "Si": 11, "Ga": 0, "chalcogens": {"Se": 100}}, "nominal_atomic_percent": {"Ge": 28, "As": 18, "Si": 11, "Se": 43.0}, "method": "One small cell of this glass, which a learned potential quenched from the melt. r²SCAN-D3 in the DFT code relaxed the atoms without spin, in a cell whose volume the potential had set, and HSE06 was run on the result. A gap lies between a cell's highest filled and lowest empty levels at Γ. The gap without tail states leaves about four orbitals per hundred atoms out of each band. The formation energy is from the elements' crystals, with no correction. The quench is many orders of magnitude faster than any real melt's, and the glass has no hydrogen or pores, so a deposited film may be denser or lighter. This composition may crystallise or unmix when it is really melted. In tests r²SCAN-D3 lowered the potential's resting cells by 20 to 75 meV/atom, so the potential's structures are approximate.", "check_against_measurements": "None of these values has been checked against measurements.", "atoms_in_the_cell": {"As": 14, "Ge": 22, "Se": 34, "Si": 9}, "shows_crystalline_order": false, "formation_energy_ev_per_atom": -0.112, "r2scan_gap_ev": 0.803, "r2scan_gap_without_tail_states_ev": 1.562, "hse06_gap_ev": 1.153, "hse06_gap_without_tail_states_ev": 1.967, "relaxation": {"converged": true, "steps": 27, "energy_change_ev": -3.461, "largest_force_left_ev_per_angstrom": 0.037}, "structure_from_the_learned_potential": {"cubic_cell_side_angstrom": 13.022, "positions_angstrom": {"As": [[7.935, 7.191, 11.574], [12.707, 5.14, 4.739], [9.759, 9.532, 8.991], [9.018, 4.699, 2.761], [6.274, 3.74, 8.663], [7.725, 1.524, 2.384], [6.477, 6.365, 0.393], [9.261, 11.929, 8.827], [6.522, 9.466, 9.638], [10.988, 3.549, 3.802], [4.196, 6.959, 12.643], [5.979, 0.491, 10.223], [5.625, 5.883, 9.654], [3.927, 4.926, 11.23]], "Ge": [[8.661, 4.146, 9.121], [11.951, 5.641, 10.685], [11.593, 7.331, 5.423], [6.914, 0.363, 5.535], [9.437, 7.967, 0.323], [3.717, 6.577, 8.28], [3.431, 6.496, 1.999], [11.979, 13.017, 6.343], [11.046, 9.477, 6.861], [9.57, 0.559, 1.024], [11.347, 1.792, 12.645], [4.651, 9.717, 6.631], [3.992, 9.841, 10.375], [0.436, 7.499, 12.616], [11.924, 10.085, 10.304], [3.854, 12.335, 9.995], [7.77, 5.437, 4.766], [6.101, 4.273, 6.241], [5.428, 12.025, 7.007], [6.258, 8.546, 1.694], [3.518, 0.131, 0.976], [9.368, 12.6, 6.406]], "Se": [[8.374, 9.658, 1.593], [3.56, 9.197, 4.582], [0.521, 0.629, 4.544], [1.333, 7.827, 2.174], [12.007, 5.324, 0.913], [9.32, 5.175, 11.245], [10.811, 12.022, 2.38], [9.279, 6.676, 6.252], [6.119, 1.817, 0.548], [1.333, 11.512, 1.555], [3.389, 0.016, 7.754], [4.955, 11.278, 0.112], [6.702, 7.569, 4.084], [0.221, 1.33, 7.989], [2.933, 8.94, 8.196], [8.601, 12.213, 12.319], [6.993, 12.458, 3.311], [6.566, 8.502, 7.391], [2.417, 0.562, 11.604], [5.522, 2.325, 5.049], [9.79, 2.054, 9.494], [2.369, 4.368, 2.185], [11.506, 9.081, 12.642], [3.947, 5.606, 5.939], [0.096, 1.937, 1.276], [2.114, 5.516, 9.7], [9.469, 10.473, 5.343], [12.921, 10.905, 7.151], [12.079, 4.925, 8.071], [12.913, 3.305, 11.073], [11.945, 12.44, 11.556], [1.491, 9.856, 11.356], [10.959, 8.243, 3.295], [9.799, 2.919, 5.822]], "Si": [[12.818, 0.048, 2.476], [4.439, 7.139, 4.168], [6.437, 12.863, 12.425], [10.315, 6.502, 2.001], [0.995, 11.889, 12.293], [11.923, 2.775, 9.062], [9.951, 4.734, 7.21], [0.549, 5.671, 2.597], [6.88, 11.719, 8.93]]}}, "structure_relaxed_by_dft": {"cubic_cell_side_angstrom": 13.022, "positions_angstrom": {"As": [[7.84, 6.473, 11.32], [12.626, 5.13, 4.636], [9.879, 8.888, 8.58], [9.259, 4.641, 2.289], [5.807, 3.471, 9.08], [7.588, 1.78, 2.692], [6.431, 5.867, 0.282], [9.473, 11.328, 8.729], [6.61, 9.22, 9.799], [11.038, 3.512, 3.618], [4.27, 6.965, 12.681], [6.325, 0.298, 10.477], [5.167, 5.815, 9.768], [3.131, 5.251, 11.147]], "Ge": [[8.293, 3.709, 9.101], [12.123, 5.459, 10.507], [11.209, 7.155, 5.0], [6.247, 1.04, 5.849], [9.465, 7.671, 12.725], [4.449, 7.176, 7.826], [3.499, 6.742, 2.094], [11.976, 12.692, 6.263], [10.918, 9.256, 6.409], [9.722, 0.947, 1.532], [11.424, 2.127, 12.969], [4.851, 10.08, 6.615], [4.138, 9.59, 10.549], [0.701, 8.186, 12.539], [11.658, 10.249, 9.737], [4.136, 12.193, 10.41], [7.578, 5.1, 4.142], [6.127, 3.522, 6.394], [5.655, 12.255, 7.407], [6.217, 8.236, 1.289], [3.911, 0.384, 1.357], [9.371, 12.429, 6.384]], "Se": [[8.103, 9.432, 0.458], [4.21, 9.747, 4.349], [0.585, 0.863, 4.906], [1.444, 7.922, 2.674], [12.389, 5.529, 0.643], [9.082, 4.407, 11.239], [10.891, 12.393, 2.983], [9.013, 6.285, 5.968], [6.239, 1.985, 0.652], [1.415, 11.717, 1.88], [3.51, 12.966, 8.22], [5.278, 11.429, 0.676], [6.995, 7.566, 3.692], [12.992, 0.66, 8.29], [3.086, 9.217, 8.14], [8.913, 12.509, 12.798], [6.703, 12.876, 3.789], [6.553, 8.418, 7.447], [2.794, 0.653, 11.961], [4.222, 2.298, 5.499], [9.646, 1.673, 9.238], [2.549, 4.539, 2.373], [11.36, 9.055, 12.032], [3.982, 6.11, 5.722], [0.294, 2.169, 1.557], [1.419, 6.768, 10.299], [9.196, 10.335, 5.191], [12.965, 10.468, 6.342], [11.766, 4.571, 7.899], [0.123, 3.209, 10.654], [12.046, 12.869, 12.034], [1.491, 10.356, 11.46], [10.789, 8.248, 2.929], [9.749, 2.692, 5.556]], "Si": [[12.953, 0.301, 2.798], [4.729, 7.527, 4.076], [6.726, 12.929, 12.749], [10.465, 6.486, 1.535], [1.055, 12.205, 12.669], [11.806, 2.439, 8.979], [9.584, 4.366, 7.095], [0.651, 5.78, 2.578], [7.126, 11.468, 9.231]]}}, "run_times": ["a learned potential's quench at 0.5 K/ps in LAMMPS, 4 melts to a run, 4 runs (400 atoms): 9,217 to 9,330 s each on 4 vCPUs (AMD EPYC).", "a learned potential's quench of 6 small cells in LAMMPS (79 atoms): 295 s on 4 vCPUs (AMD EPYC).", "r²SCAN-D3 relaxation, 6 runs (77 to 79 atoms): 155 to 299 s each on 16 vCPUs (AMD EPYC, Intel Xeon).", "r²SCAN-D3 single point, 6 runs (77 to 79 atoms): 8 to 15 s each on 16 vCPUs (AMD EPYC, Intel Xeon).", "HSE06 single point, 6 runs (77 to 79 atoms): 23 to 45 s each on 16 vCPUs (AMD EPYC, Intel Xeon)."]}